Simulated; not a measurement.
{"property": "local vibrational modes of a defect", "host": "monoclinic ZrO₂", "formula": "ZrO2", "defect": "Si on a site of Zr paired with Si on a site of Zr", "symbol": "Si_Zr–Si_Zr", "charge": "0", "space_group_of_the_host": "P2_1/c", "series": ["Local modes of Si on a site of Zr paired with another defect, in monoclinic ZrO₂", "Local modes of Si_Zr–Si_Zr in monoclinic ZrO₂, by charge", "Local modes of Si_Zr–Si_Zr(0) across hosts"], "method": "Every value is calculated by DFT, and not measured, in the plane-wave PAW program VASP 6.6.1, and is in the meta-GGA r²SCAN unless it's under another method's name. The cell has 144 sites, on the lattice of r²SCAN in our DFT code, with one mean-value k-point, a cutoff of 500 eV and the PAW files O_GW_new, Si and Zr_sv_GW. Each run began with a rough one in PBEsol. The form and spin that it starts from were the lowest at this charge in HSE06, in a search of many sites, shapes and spins in our DFT code, on an earlier build, in which this charge is stable for some Fermi levels. That leaves out states whose carrier spreads into the host's bands. Such a search misses a lower form in about 4% of cases. r²SCAN relaxed that start, and moved each light atom (Si#1 and Si#2) by ±0.02 Å along three axes. The other force constants began as the perfect supercell's in r²SCAN, with guessed springs for new bonds. Those that a local mode needs were then calculated, by further moves along it, until at least 95% of it lay along calculated moves. That analysis is by our own code. To compare methods, r²SCAN, the screened hybrid HSE06 and the GGAs PBEsol and RPBE were each set to relax the defect in a cell of 72 sites with one k-point, and to move it there along the highest of those modes, up to three (only the highest of a degenerate set), allowing for a small change in their shape. All keep that one lattice. Each method's own would change its values. There is no dispersion term, spin–orbit coupling, temperature or zero-point expansion of the lattice.", "lab_check": "For modes of heavier atoms, r²SCAN passed a check against 45 measured lines in semiconductors, with none in an oxide. It found no mode for one. Its harmonic values of the rest were 2.0% off on average and 9% at worst, and its changes between defects in one host were 8% off, with the right sign in 269 of the 270 that were over 3%. HSE06 was about 2% off, and PBEsol and RPBE 3 to 4% too low. Over both H and heavier atoms, 45 isotope shifts were 4.6% off. Most of the measured lines were read in abstracts, reviews and tables, and no mode in a gap of the host's bands was among them.", "known_error": "Most defects' modes in such crystals differ by under 3% between this cell and a smaller one. But among those for which the smaller was given up, as here, they differed by up to 15%, and no cell larger than this one was tried. Harder PAW files at 950 eV changed 115 defects' modes by 0.5% on average and 7% at most. Moving every atom changed three defects' by at most 0.2%. A mode near a band's edge can count as local in one cell and not in another, and one can be missed if it's weakly localised, above all in a gap, or if it lies mostly on a displaced neighbour. Under 1,000 cm⁻¹ HSE06's values, which come from its forces, are now and then rough. ", "definitions": "A local mode here lies outside the perfect crystal's phonon bands (over 1% above their top, or in a gap and 2.5% clear of them), and has at least 30% of its kinetic energy on the light atoms and their neighbours. The defect's other atoms may have modes of their own, which are given apart, and only where they were calculated and lie over 2% above the bands. The point group is that of the atoms within about 3 Å of the defect, to 0.05 Å. Modes that it makes degenerate are given as one, at their mean, since the cell's shape and its k-points can split them, and can lower the point group too. Wavenumbers are harmonic unless they're called anharmonic, and are for each element's commonest isotope. Whether a mode shows in infrared absorption or Raman scattering isn't calculated. A light atom's force constants and own wavenumbers are with every other atom held, along its three principal axes, and aren't lines of a spectrum. Its quartiles are those of the wavenumbers among which its kinetic energy along that axis is shared once all atoms move. Inside the host's bands these are rough, since they rest mostly on the perfect crystal's force constants, and are no sharp lines. A small v is a vacancy.", "notes": ["A smaller cell, of 72 sites, was tried first and given up. A light atom's bond came out 4.4% off the search's."], "structure_in_r²SCAN": {"shape": "One Si lies 0.79 Å from a 7-fold site of Zr, with 4 O at 1.65 to 1.67 Å. One Si lies 0.37 Å from a 7-fold site of Zr, with 6 O at 1.76 to 1.89 Å. Those two atoms are 3.15 Å apart.", "point_group": "C1", "atoms_Å": {"Si#1": "0.000 0.000 0.000", "Si#2": "0.688 -1.836 -2.463", "O#3": "1.639 -0.137 -0.026", "O#4": "-0.689 -1.024 1.091", "O#5": "-1.027 1.300 0.021", "O#6": "-0.306 -0.524 -1.554", "O#7": "-0.781 -2.812 -2.526", "O#8": "0.059 -1.097 -3.997", "O#9": "1.421 -2.653 -1.004", "O#10": "2.096 -0.684 -2.846", "O#11": "1.715 -3.119 -3.388"}, "largest_force_left_eV/Å": 0.004}, "electrons_in_r²SCAN": {"net_spin_μB": 0, "least_gap_within_one_spin_at_the_k_point_eV": 4.11, "energies_of_other_net_spins_above_it_unrelaxed_with_72_sites_and_one_k_point_eV": {"2 μB": 4.25}}, "top_of_the_host's_phonon_bands_in_r²SCAN": "806 cm⁻¹, from the force constants of a perfect cell of 144 sites. Those lack the long-range field of the longest longitudinal optical waves, which may lie higher, or in a gap. Without that field a gap among the optical bands can also close, and a mode in it then isn't listed.", "local_modes": [{"r²SCAN_wavenumber_cm⁻¹": 907, "degeneracy": 1, "lies": "13% above the host's phonon bands", "shares_of_its_kinetic_energy": {"Si#1": 0.43, "O#3": 0.22, "O#4": 0.14, "O#5": 0.12}, "moves_for_a_longest_of_1": {"Si#1": "-0.93 0.17 0.34", "Si#2": "-0.04 -0.04 -0.04", "O#3": "0.93 -0.07 0.05", "O#4": "0.33 0.47 -0.49", "O#5": "0.42 -0.55 -0.01", "O#6": "0.00 -0.12 -0.22", "O#7": "0.08 0.08 0.00", "O#8": "0.02 0.00 0.06", "O#9": "0.01 0.06 0.02", "O#10": "0.00 0.02 0.06"}, "changes_of_bonds_with_those_moves": {"Si#1–O#3": 1.88, "Si#1–O#4": -1.26, "Si#1–O#5": -1.4, "Si#1–O#6": 0.44, "Si#2–O#7": -0.17, "Si#2–O#6": -0.17}, "isotopes_in_r²SCAN": [{"change": "³⁰Si in place of ²⁸Si at Si#1 and Si#2", "wavenumber_cm⁻¹": 894, "shift_cm⁻¹": -12.8}], "by_method_with_72_sites_and_one_k_point_cm⁻¹": {"r²SCAN": 920, "HSE06": 945, "PBEsol": 892, "RPBE": 878}, "methods'_range_as_%_of_their_mean": 7.4}, {"r²SCAN_wavenumber_cm⁻¹": 888, "degeneracy": 1, "lies": "10% above the host's phonon bands", "shares_of_its_kinetic_energy": {"Si#1": 0.37, "O#4": 0.21, "O#6": 0.21, "O#5": 0.06, "O#3": 0.04, "O#7": 0.02}, "moves_for_a_longest_of_1": {"Si#1": "-0.37 0.45 -0.80", "Si#2": "-0.06 0.09 -0.01", "O#3": "0.43 -0.08 0.06", "O#4": "-0.34 -0.63 0.70", "O#5": "0.32 -0.43 0.00", "O#6": "0.15 0.36 0.90", "O#7": "-0.18 -0.26 0.02", "O#8": "0.04 0.04 -0.20", "O#9": "0.06 -0.02 0.10", "O#10": "0.11 0.03 0.01", "O#11": "0.04 -0.04 -0.02"}, "changes_of_bonds_with_those_moves": {"Si#1–O#3": 0.83, "Si#1–O#4": 1.65, "Si#1–O#5": -1.11, "Si#1–O#6": -1.64, "Si#2–O#7": 0.28, "Si#2–O#8": 0.11, "Si#2–O#9": 0.19, "Si#2–O#6": 0.51, "Si#2–O#11": 0.15}, "isotopes_in_r²SCAN": [{"change": "³⁰Si in place of ²⁸Si at Si#1 and Si#2", "wavenumber_cm⁻¹": 877, "shift_cm⁻¹": -11.0}], "by_method_with_72_sites_and_one_k_point_cm⁻¹": {"r²SCAN": 896, "HSE06": 917, "PBEsol": 869, "RPBE": 861}, "methods'_range_as_%_of_their_mean": 6.4}, {"r²SCAN_wavenumber_cm⁻¹": 859, "degeneracy": 1, "lies": "7% above the host's phonon bands", "shares_of_its_kinetic_energy": {"O#6": 0.44, "O#4": 0.29, "Si#1": 0.12, "O#3": 0.05, "O#7": 0.03}, "moves_for_a_longest_of_1": {"Si#1": "0.05 0.38 0.12", "O#3": "0.34 -0.08 0.04", "O#4": "-0.32 -0.54 0.53", "O#5": "-0.07 0.06 -0.03", "O#6": "-0.12 -0.42 -0.90", "O#7": "0.15 0.21 -0.02", "O#8": "-0.03 -0.06 0.17", "O#9": "-0.03 0.01 -0.04", "O#10": "-0.07 -0.04 -0.01", "O#11": "-0.03 0.03 0.02"}, "changes_of_bonds_with_those_moves": {"Si#1–O#3": 0.32, "Si#1–O#4": 1.0, "Si#1–O#5": -0.17, "Si#1–O#6": 1.23, "Si#2–O#7": -0.24, "Si#2–O#8": -0.13, "Si#2–O#6": -0.67}, "isotopes_in_r²SCAN": [{"change": "³⁰Si in place of ²⁸Si at Si#1 and Si#2", "wavenumber_cm⁻¹": 856, "shift_cm⁻¹": -3.3}], "by_method_with_72_sites_and_one_k_point_cm⁻¹": {"r²SCAN": 867, "HSE06": 879, "PBEsol": 836, "RPBE": 833}, "methods'_range_as_%_of_their_mean": 5.3}], "light_atoms_in_r²SCAN": [{"atom": "Si#1", "neighbours_Å": {"O#3": 1.645, "O#4": 1.647, "O#5": 1.657, "O#6": 1.669}, "principal_axes": [{"axis": "-0.92 0.38 -0.08", "force_constant_eV/Å²": 48.6, "own_wavenumber_cm⁻¹": 687, "quartiles_cm⁻¹": [350, 640, 910]}, {"axis": "-0.24 -0.37 0.90", "force_constant_eV/Å²": 40.5, "own_wavenumber_cm⁻¹": 628, "quartiles_cm⁻¹": [360, 530, 890]}, {"axis": "0.31 0.85 0.43", "force_constant_eV/Å²": 29.5, "own_wavenumber_cm⁻¹": 535, "quartiles_cm⁻¹": [220, 390, 780]}]}, {"atom": "Si#2", "neighbours_Å": {"O#7": 1.764, "O#8": 1.815, "O#9": 1.826, "O#10": 1.859, "O#6": 1.881, "O#11": 1.886}, "principal_axes": [{"axis": "0.86 0.25 0.45", "force_constant_eV/Å²": 24.6, "own_wavenumber_cm⁻¹": 489, "quartiles_cm⁻¹": [400, 470, 550]}, {"axis": "-0.18 -0.67 0.72", "force_constant_eV/Å²": 22.0, "own_wavenumber_cm⁻¹": 463, "quartiles_cm⁻¹": [370, 450, 520]}, {"axis": "0.48 -0.70 -0.53", "force_constant_eV/Å²": 16.3, "own_wavenumber_cm⁻¹": 398, "quartiles_cm⁻¹": [250, 360, 470]}]}], "bonds_by_method_with_72_sites_and_one_k_point_Å": {"mean from Si#1 to O#3, O#4, O#5 and O#6": {"r²SCAN": 1.652, "HSE06": 1.646, "PBEsol": 1.663, "RPBE": 1.668}, "mean from Si#2 to O#7, O#8 and O#9": {"r²SCAN": 1.786, "HSE06": 1.784, "PBEsol": 1.798, "RPBE": 1.798}}, "host_crystal": {"primitive_cell_Å": ["5.1534 0.0000 -0.0098", "0.0000 5.2249 0.0000", "-0.8617 0.0000 5.2606"], "supercell_matrices": {"144 sites": [[-1, -2, -1], [1, -2, 1], [-2, 1, 1]], "72 sites": [[-1, 1, 1], [-1, -1, 1], [1, 0, 2]]}}, "run_times": ["r²SCAN relaxation, force constants and local modes, in VASP, in the small cell (72 atoms): 4,310 s on 16 vCPUs (Intel Xeon).", "r²SCAN relaxation, force constants and local modes, in VASP, in the main cell (144 atoms): 8,302 s on 32 vCPUs (AMD EPYC).", "r²SCAN relaxation and displacements, in VASP, in the small cell (72 atoms): 1,376 s on 16 vCPUs (AMD EPYC).", "HSE06 relaxation and displacements, in VASP, in the small cell (72 atoms): 6,327 s on 32 vCPUs (Intel Xeon).", "PBEsol relaxation and displacements, in VASP, in the small cell (72 atoms): 917 s on 16 vCPUs (Intel Xeon).", "RPBE relaxation and displacements, in VASP, in the small cell (72 atoms): 1,119 s on 16 vCPUs (AMD EPYC).", "r²SCAN single point at another spin, in VASP, in the small cell (72 atoms): 235 s on 16 vCPUs (Intel Xeon)."]}